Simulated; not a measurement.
{"property": "local vibrational modes of a defect", "host": "silicon", "formula": "Si", "defect": "Pd on a site of Si paired with an interstitial H", "symbol": "Pd_Si–H_i", "charge": "-1", "space_group_of_the_host": "Fd-3m", "series": ["Local modes of an interstitial H paired with another defect, in silicon", "Local modes of Pd_Si–H_i in silicon, by charge", "Local modes of Pd_Si–H_i(-1) across hosts"], "method": "Every value is calculated by DFT, and not measured, in the plane-wave PAW program VASP 6.6.1, and is in the meta-GGA r²SCAN unless it's under another method's name. The cell has 216 sites, on the lattice of r²SCAN in our DFT code, with one mean-value k-point, a cutoff of 500 eV and the PAW files H_GW, Pd_sv_GW and Si. Its charge has a uniform background, and its forces no correction for that. Each run began with a rough one in PBEsol, from neutral atoms, whose mismatch in charge can set off a BRMIX warning there. The form and spin that it starts from were the lowest at this charge in HSE06, in a search of many sites, shapes and spins in our DFT code, on an earlier build, in which this charge is stable for some Fermi levels. That leaves out states whose carrier spreads into the host's bands. Such a search misses a lower form in about 4% of cases. r²SCAN relaxed that start, and moved the light atom (H#1) by ±0.02 Å along three axes. The other force constants began as the perfect supercell's in r²SCAN, with guessed springs for new bonds. Those that a local mode needs were then calculated, by further moves along it, until at least 95% of it lay along calculated moves. That analysis is by our own code. To compare methods, r²SCAN, the screened hybrid HSE06 and the GGAs PBEsol and RPBE were each set to relax the defect in a cell of 64 sites with one k-point, and to move it there along the highest of those modes, up to three (only the highest of a degenerate set), allowing for a small change in their shape. All keep that one lattice. Each method's own would change its values. A stretch's anharmonic levels solve Schrödinger's equation on r²SCAN's curve along that mode alone. That leaves out its coupling to bends, rotation and the neighbours' own motion, which matters most for H between two atoms or in a strong hydrogen bond. There is no dispersion term, spin–orbit coupling, temperature or zero-point expansion of the lattice.", "lab_check": "For modes of H, r²SCAN passed a check against 43 measured lines, mostly stretches, in Si, Ge, III–V and II–VI compounds and oxides. Taking the anharmonic fundamental where one is given, it was 3.3% off on average and 12% at worst, and its changes between defects in one host were 15% off, with the right sign in all 61 that were over 3%. Ten of those stretches have only a harmonic value, which was 5% too high on average. With the same anharmonic shifts, HSE06 was about 4% off (mostly too high), PBEsol 6% (mostly too low) and RPBE 3%. Over both H and heavier atoms, 45 isotope shifts were 4.6% off. Most of the measured lines were read in abstracts, reviews and tables, and no mode in a gap of the host's bands was among them.", "known_error": "In four defects in silicon, a 2×2×2 k-mesh changed the local modes in this cell by at most 1.3%. But it changed the two of H beside Pt by 6% and 25%, and H beside Ag didn't converge on it, so a defect with a deep level and a soft bond can be much further off. Harder PAW files at 950 eV changed 115 defects' modes by 0.5% on average and 7% at most. Moving every atom changed three defects' by at most 0.2%. A mode near a band's edge can count as local in one cell and not in another, and one can be missed if it's weakly localised, above all in a gap, or if it lies mostly on a displaced neighbour. Under 1,000 cm⁻¹ HSE06's values, which come from its forces, are now and then rough. ", "definitions": "A local mode here lies outside the perfect crystal's phonon bands (over 1% above their top, or in a gap and 2.5% clear of them), and has at least 30% of its kinetic energy on the light atoms and their neighbours. The defect's other atoms may have modes of their own, which are given apart, and only where they were calculated and lie over 2% above the bands. The point group is that of the atoms within about 3 Å of the defect, to 0.05 Å. Modes that it makes degenerate are given as one, at their mean, since the cell's shape and its k-points can split them, and can lower the point group too. Wavenumbers are harmonic unless they're called anharmonic, and are for each element's commonest isotope. Whether a mode shows in infrared absorption or Raman scattering isn't calculated. A light atom's force constants and own wavenumbers are with every other atom held, along its three principal axes, and aren't lines of a spectrum. Its quartiles are those of the wavenumbers among which its kinetic energy along that axis is shared once all atoms move. Inside the host's bands these are rough, since they rest mostly on the perfect crystal's force constants, and are no sharp lines. A small v is a vacancy.", "notes": ["In the search r²SCAN preferred a somewhat different structure, so in r²SCAN this one may be metastable.", "In the search another spin lay within about 0.1 eV, so its spin is undecided."], "structure_in_r²SCAN": {"shape": "One Pd lies on a 4-fold site of Si, with 1 H at 1.62 Å and 4 Si at 2.34 to 2.37 Å. One H lies between the sites, with 1 Pd at 1.62 Å and 2 Si at 2.11 to 2.19 Å. Those two atoms are 1.62 Å apart.", "point_group": "C1, but within 0.15 Å of Cs", "atoms_Å": {"H#1": "0.000 0.000 0.000", "Pd#2": "-0.535 0.619 -1.393"}, "largest_force_left_eV/Å": 0.01}, "electrons_in_r²SCAN": {"net_spin_μB": 0, "least_gap_within_one_spin_at_the_k_point_eV": 0.48, "energies_of_other_net_spins_above_it_unrelaxed_with_64_sites_and_one_k_point_eV": {"2 μB": 0.49}}, "top_of_the_host's_phonon_bands_in_r²SCAN": "519 cm⁻¹, from the force constants of a perfect cell of 216 sites.", "local_modes": [{"r²SCAN_wavenumber_cm⁻¹": 1844, "degeneracy": 1, "lies": "255% above the host's phonon bands", "motion": "It mainly stretches Pd#2–H#1.", "shares_of_its_kinetic_energy": {"H#1": 0.99}, "moves_for_a_longest_of_1": {"H#1": "0.35 -0.40 0.85"}, "changes_of_bonds_with_those_moves": {"H#1–Pd#2": 1.01}, "direction_of_H#1's_move": "23° from a ⟨111⟩ direction", "isotopes_in_r²SCAN": [{"change": "D in place of H at H#1", "wavenumber_cm⁻¹": 1309, "shift_cm⁻¹": -534.8, "ratio_of_H's_to_D's": 1.409}], "anharmonic_in_r²SCAN": {"fundamental_cm⁻¹": 1766, "change_from_the_harmonic_%": -4.2, "first_overtone_cm⁻¹": 3450, "fundamental_with_D_cm⁻¹": 1270, "ratio_of_H's_to_D's": 1.39, "change_in_Pd#2–H#1_in_Å_and_energy_in_eV": ["-0.344 1.322", "-0.172 0.246", "0.000 0.000", "0.172 0.143", "0.344 0.445", "0.516 0.783"]}, "by_method_with_64_sites_and_one_k_point_cm⁻¹": {"r²SCAN": 1844, "HSE06": 1879, "PBEsol": 1766, "RPBE": 1755}, "methods'_range_as_%_of_their_mean": 6.9}], "light_atoms_in_r²SCAN": [{"atom": "H#1", "neighbours_Å": {"Pd#2": 1.616}, "principal_axes": [{"axis": "-0.35 0.40 -0.85", "force_constant_eV/Å²": 12.5, "own_wavenumber_cm⁻¹": 1837, "quartiles_cm⁻¹": [1840, 1840, 1840]}, {"axis": "-0.55 0.64 0.53", "force_constant_eV/Å²": 0.53, "own_wavenumber_cm⁻¹": 379, "quartiles_cm⁻¹": [340, 380, 400]}, {"axis": "0.76 0.65 -0.01", "force_constant_eV/Å²": 0.25, "own_wavenumber_cm⁻¹": 262, "quartiles_cm⁻¹": [150, 260, 310]}], "harmonic_zero_point_energy_saved_by_D_meV": 44}], "bonds_by_method_with_64_sites_and_one_k_point_Å": {"H#1–Pd#2": {"r²SCAN": 1.615, "HSE06": 1.607, "PBEsol": 1.628, "RPBE": 1.632}}, "host_crystal": {"primitive_cell_Å": ["0.0000 2.7221 -2.7221", "-2.7221 -2.7221 0.0000", "0.0000 2.7221 2.7221"], "supercell_matrices": {"216 sites": [[-3, -6, -3], [-3, 0, 3], [-3, 0, -3]], "64 sites": [[-2, -4, -2], [-2, 0, 2], [-2, 0, -2]]}}, "run_times": ["r²SCAN relaxation, force constants and local modes, in VASP, in the main cell (217 atoms): 5,745 s on 32 vCPUs (AMD EPYC).", "r²SCAN relaxation and displacements, in VASP, in the small cell (65 atoms): 367 s on 16 vCPUs (Intel Xeon).", "HSE06 relaxation and displacements, in VASP, in the small cell (65 atoms): 872 s on 16 vCPUs (Intel Xeon).", "PBEsol relaxation and displacements, in VASP, in the small cell (65 atoms): 121 s on 16 vCPUs (Intel Xeon).", "RPBE relaxation and displacements, in VASP, in the small cell (65 atoms): 123 s on 16 vCPUs (AMD EPYC).", "r²SCAN single point at another spin, in VASP, in the small cell (65 atoms): 76 s on 16 vCPUs (AMD EPYC)."]}